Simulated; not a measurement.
{"series": "Au clusters on bare NiSi(010), in the setting Pnma, whose b is the shortest axis", "what_changes": "the number of atoms", "about": "These values are gathered from the members' own records, and the series may have further members that aren't given here. A pair of members is compared in the methods that have both. The methods disagree on it if two put it in opposite orders, each by more than any stated margin, and it's otherwise too close to tell if one is within that margin. Signs are counted likewise. A percentage is null where the mean size is within the margin. Agreement between methods doesn't show that they're right.", "quantities": [{"quantity": "energy per atom over the bulk metal, in eV", "methods_and_checks": ["Slab DFT in our DFT code, on the lowest flat and heaped clusters that a search with learned potentials and DFT found. Each semilocal method relaxed those, and any hybrid's or VASP's values are single points. A positive binding is a gain. One that breaks or much stretches a bond of the slab counts as reacted, and is used only where no other was found, or where most clusters react. A cluster is heaped if an atom sits on top of others, or stands over 1.2 Å above one and clearly further from the slab, so an upright one counts. Any other is called flat, and can be tilted, puckered or even three-dimensional. Either may be a saddle. This method missed our own marks against measurements. In r²SCAN+rVV10, dimers' binding on metals had a median error of 47% (0.09 eV; always guessing the measured median gives 34%), too strong in 6 of 14, with the right sign in 10 of 11 changes over 0.1 eV. Lone atoms' binding, nearly all on metals, had a median error of 26% (0.53 eV; always guessing the measured median gives 15%), too strong in 21 of 26, with the right sign in 48 of 62 changes over 0.1 eV. Whether the flat cluster of six is the lower gave the observed wetting in 50 of 59 pairs, and wrongly said 'wets' in 9 and 'does not wet' in 0, while guessing that metals alone are wetted gets 50. No nitride, silica or passivated face was among these. The search can miss a form's lowest cluster, and the slab, its mesh or a sheet's cell can be too small. A search of twice the effort from another seed, on 25 random pairs whose surface mostly stays intact, ended over 0.1 eV lower for 8 of 129 structures and as much higher for 1 (by at most 1.2 eV, or 11% of that one's binding against free atoms). It found 6 forms that the first hadn't, and missed 3. With a denser mesh (and a metal one layer thicker) or a wider sheet, the binding per atom of 12 clusters of four against free atoms moved by at most 0.09 eV (2%). Heaped less flat moved by at most 0.11 eV (10% of its mean size), but for one case whose new search missed the lowest heap, by 2.0 eV."], "members": [{"member": "2 atoms", "note": "The surface reacts, and a lower structure may well have been missed.", "r²SCAN+rVV10": -0.25, "RPBE": -0.52}, {"member": "3 atoms", "note": "The surface reacts, and a lower structure may well have been missed.", "r²SCAN+rVV10": -0.27, "RPBE": -0.47}], "agreement": {"margin": 0.04, "RPBE against r²SCAN+rVV10": {"on_each_member's_sign": {"agree": 2, "disagree": 0}, "on_each_pair's_order": {"agree": 0, "disagree": 0, "too_close_to_tell": 1}, "mean_difference": -0.235, "mean_absolute_difference_as_percent_of_the_mean_size": 90.4, "mean_absolute_difference_in_changes_between_members_as_percent_of_their_mean_size": null}}}]}